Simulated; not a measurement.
{"title": "Ordered monolayers of R–SH (R = 12,12,12-trifluorododecyl) on bare rutile SnO₂(110)", "method": "Plane-wave PAW DFT in VASP 6.6.1, at 0 K with no vibrations. rev-vdW-DF2 relaxed the structures, and r²SCAN+rVV10, optB88-vdW and BEEF-vdW are single points on those. The three vdW-DFs use VASP's recommended PAW datasets at 500 eV, and r²SCAN+rVV10 harder ones at 600 eV. The single points have real-space projectors, a dipole correction and on a metal a finer mesh of k-points than the relaxations. Smearing is Gaussian, of 0.15 eV on a metal and otherwise 0.03, and energies are extrapolated to none. At each density, rigid molecules with extended chains were packed from random starts, the learned potential PET-MAD-S with D3 relaxed and varied the best of those, and DFT relaxed the lowest few. The free molecule is the lowest of up to four conformers, with its chain extended. A second search on the potential began from the lowest arrangements of the heads and their protons that it had found with ethyl tails.", "known_errors": "This kind of calculation missed our marks against measured monolayers, each of which was compared at its measured density, or else at the one with the lowest energy per molecule. For 33 layers the change of work function was off by 0.5 to 0.6 eV (69 to 87%, by the functional), mostly too negative, which is about as poor as guessing one value. Only 8 of those were measured from a clean face, and there rev-vdW-DF2 was off by 0.4 eV (56%). The tilts of 22 were off by 23° (109%), mostly too large. The thicknesses of 13 were off by 18%, and the densities of 18 by 19%, both mostly too small. The energies are unchecked. A second, harder search of 55 random layers found a packing over 0.1 eV lower for 3 of them, by up to 0.3 eV (16%). It moved their changes of work function, which depend strongly on the packing, by about 0.14 eV (12%) on average, and by up to 1.6 eV. Finer k-points moved 16 layers' energies by at most 0.02 eV (0.3% on average). The layer is a perfect crystal with at most three molecules in its cell, on a flat face. So small a cell can space the heads unevenly, which overstates a layer's crowding. A real layer has disordered chains, domains and pinholes, and may rebuild the face, as thiolates do on Cu, Ag and Au by binding adatoms. The search started from the stated form of the head, with acidic protons free to move, so another form may be lower. No barrier to forming the layer, or to its falling apart, was calculated. The energies leave out the entropy that a gas loses on binding, and any solvent, so they don't by themselves say which density forms. ", "face": {"name": "bare rutile SnO₂(110)", "made": "The slab was cut from the bulk crystal, with 4 trilayers, of which the lowest 2 are held. Its back is bare and relaxed. It keeps the lattice constants of r²SCAN+rVV10, and was relaxed again in each layer's own cell.", "caveat": "Binding on this face changes with the number of layers. On the bare slab, split water is bound about 0.1 eV (6%) more weakly than with five or six."}, "molecule": {"formula": "C₁₂H₂₃F₃S", "smiles": "SCCCCCCCCCCCC(F)(F)F", "R": "12,12,12-trifluorododecyl"}, "equation": "R–SH → RS* + H*", "notation": "* marks what is on the face, and a negative energy is downhill from the clean face and the gas. The H* is on one of the face's anions. A tilt is from the face's normal, and the thickness runs from the clean face's highest atom to each molecule's highest, both other than H, and is averaged over the cell's molecules. The change of work function is that of the vacuum level over the face, against that under the slab. It leaves out band bending.", "layers": [{"molecules_per_nm²": 4.66, "area_per_molecule_Å²": 21.5, "molecules_in_the_cell": 2, "k_points": "3×3", "energy_of_the_equation_per_molecule_eV": {"rev-vdW-DF2": -2.09, "r²SCAN+rVV10": -2.29, "optB88-vdW": -2.57, "BEEF-vdW": -1.44}, "energy_per_area_in_rev-vdW-DF2_eV_per_nm²": -9.8, "change_of_work_function_eV": {"rev-vdW-DF2": -0.67, "r²SCAN+rVV10": -0.34, "optB88-vdW": -0.66, "BEEF-vdW": -0.49}, "tilt_of_each_tail_degrees": [33, 35], "thickness_Å": 14.7, "gauche_bonds_within_the_cell's_tails": 0, "each_molecule's_bonds_to_the_face_Å": ["S–Sn 2.54", "S–Sn 2.53"], "packings_relaxed_with_the_potential": 470, "DFT's_other_packings_above_it_eV_per_molecule": [0.1, 0.17], "doubts": ["Some of these results are doubtful; see the notes after them."], "notes_on_the_results": {"doubts": ["The layer closes the slab's gap, so electrons pass between the molecules and the slab. These functionals' gaps are too small, so the change of work function may be far off: for a thiol on SnO₂ that transfer made about 1 eV (40%) of it."]}}, {"molecules_per_nm²": 3.11, "area_per_molecule_Å²": 32.2, "molecules_in_the_cell": 2, "k_points": "2×3", "energy_of_the_equation_per_molecule_eV": {"rev-vdW-DF2": -2.74, "r²SCAN+rVV10": -3.04, "optB88-vdW": -3.23, "BEEF-vdW": -2.13}, "energy_per_area_in_rev-vdW-DF2_eV_per_nm²": -8.5, "change_of_work_function_eV": {"rev-vdW-DF2": -0.33, "r²SCAN+rVV10": -0.31, "optB88-vdW": -0.33, "BEEF-vdW": -0.26}, "tilt_of_each_tail_degrees": [58, 58], "thickness_Å": 10.4, "gauche_bonds_within_the_cell's_tails": 0, "each_molecule's_bonds_to_the_face_Å": ["S–Sn 2.51", "S–Sn 2.51"], "packings_relaxed_with_the_potential": 466, "DFT's_other_packings_above_it_eV_per_molecule": [0.08, 0.08]}, {"molecules_per_nm²": 2.33, "area_per_molecule_Å²": 42.9, "molecules_in_the_cell": 1, "k_points": "3×3", "energy_of_the_equation_per_molecule_eV": {"rev-vdW-DF2": -2.91, "r²SCAN+rVV10": -3.19, "optB88-vdW": -3.37, "BEEF-vdW": -2.41}, "energy_per_area_in_rev-vdW-DF2_eV_per_nm²": -6.8, "change_of_work_function_eV": {"rev-vdW-DF2": -0.91, "r²SCAN+rVV10": -0.85, "optB88-vdW": -0.9, "BEEF-vdW": -0.81}, "tilt_of_each_tail_degrees": [64], "thickness_Å": 8.8, "gauche_bonds_within_the_cell's_tails": 0, "each_molecule's_bonds_to_the_face_Å": ["S–Sn 2.50"], "packings_relaxed_with_the_potential": 216, "DFT's_other_packings_above_it_eV_per_molecule": [0.02, 0.02]}], "between_the_densities": {"molecules_per_nm²_with_the_lowest_energy_per_molecule": {"rev-vdW-DF2": 2.33, "r²SCAN+rVV10": 2.33, "optB88-vdW": 2.33, "BEEF-vdW": 2.33}, "one_density_is_within_0.05_eV_of_the_lowest_in_every_method": true, "energy_of_each_added_molecule_eV": {"from 2.33 to 3.11 per nm²": {"rev-vdW-DF2": -2.2, "r²SCAN+rVV10": -2.6, "optB88-vdW": -2.8, "BEEF-vdW": -1.3}, "from 3.11 to 4.66 per nm²": {"rev-vdW-DF2": -0.8, "r²SCAN+rVV10": -0.8, "optB88-vdW": -1.2, "BEEF-vdW": -0.1}}, "note": "An added molecule's energy is a small difference between two layers, which magnifies their errors several times."}, "structure_of_one_layer": {"molecules_per_nm²": 4.66, "cell_Å": [[5.242, 3.666, 0.0], [-3.845, 5.499, 0.0], [0.0, 0.0, 48.0]], "atoms_Å": ["O 0.70 4.58 1.00 held", "Sn 2.62 1.83 2.57 held", "Sn 2.01 5.50 2.16 held", "O 3.22 3.77 2.29 held", "O 0.80 7.23 2.29 held", "O 0.70 4.58 3.62 held", "O 2.62 1.83 4.56 held", "Sn 0.70 4.58 5.63 held", "Sn 1.31 0.92 5.90 held", "O 1.25 6.58 5.74 held", "O 2.76 4.42 5.75 held", "O 2.62 1.83 7.17 held", "O 0.69 4.60 7.82", "Sn 2.62 1.84 9.22", "Sn 2.00 5.51 9.15", "O 3.18 3.82 9.22", "O 0.83 7.20 9.24", "O 0.69 4.59 10.53", "O -1.23 7.34 11.29", "Sn 0.67 4.63 12.62", "Sn 1.30 0.93 12.55", "O 1.23 6.61 12.60", "O 2.75 4.42 12.62", "O 2.59 1.87 13.99", "O 3.32 6.41 1.00 held", "Sn 5.24 3.67 2.57 held", "Sn -0.61 3.67 2.16 held", "O 0.59 1.94 2.29 held", "O -1.82 5.39 2.29 held", "O 3.32 6.41 3.62 held", "O 5.24 3.67 4.56 held", "Sn 3.32 6.42 5.63 held", "Sn 3.93 2.75 5.90 held", "O -1.37 4.74 5.74 held", "O 0.14 2.59 5.75 held", "O 5.24 3.67 7.17 held", "O 3.31 6.42 7.82", "Sn 5.23 3.68 9.22", "Sn -0.62 3.68 9.15", "O 0.56 1.99 9.23", "O -1.80 5.36 9.24", "O 3.32 6.42 10.53", "O 1.36 9.21 11.29", "Sn 3.32 6.42 12.62", "Sn 3.92 2.77 12.56", "O -1.39 4.78 12.58", "O 0.14 2.59 12.64", "O 5.27 3.63 13.98", "S 0.75 4.33 15.14", "C -0.01 5.58 16.28", "C -0.60 4.97 17.55", "C 0.39 4.27 18.49", "C -0.29 3.54 19.65", "C 0.69 2.81 20.57", "C 0.00 2.06 21.71", "C 0.97 1.32 22.64", "C 0.25 0.59 23.77", "C 1.19 -0.11 24.76", "C 0.42 -0.79 25.89", "C 1.33 -1.29 27.01", "C 0.53 -1.75 28.21", "F 1.32 -2.30 29.17", "F -0.17 -0.73 28.78", "F -0.39 -2.71 27.86", "H -0.79 6.09 15.70", "H 0.78 6.31 16.51", "H -1.42 4.29 17.29", "H -1.08 5.81 18.10", "H 1.00 3.55 17.92", "H 1.11 5.01 18.89", "H -0.89 4.26 20.24", "H -1.02 2.81 19.24", "H 1.41 3.53 20.98", "H 1.29 2.09 19.97", "H -0.60 2.78 22.31", "H -0.72 1.34 21.29", "H 1.57 0.60 22.05", "H 1.69 2.05 23.06", "H -0.37 1.32 24.33", "H -0.45 -0.14 23.34", "H 1.89 0.63 25.18", "H 1.82 -0.85 24.22", "H -0.30 -0.07 26.31", "H -0.17 -1.63 25.48", "H 1.96 -2.13 26.68", "H 2.00 -0.49 27.36", "S -2.19 2.91 15.13", "C -0.97 1.92 16.08", "C -1.59 0.87 16.98", "C -0.51 0.18 17.83", "C -1.13 -0.61 18.97", "C -0.13 -1.32 19.87", "C -0.81 -2.04 21.03", "C 0.16 -2.75 21.98", "C -0.56 -3.43 23.14", "C 0.37 -4.13 24.13", "C -0.39 -4.80 25.28", "C 0.54 -5.53 26.25", "C -0.19 -6.25 27.35", "F 0.64 -7.07 28.06", "F -0.80 -5.42 28.23", "F -1.19 -7.06 26.84", "H -0.40 2.63 16.69", "H -0.28 1.47 15.36", "H -2.15 0.11 16.40", "H -2.32 1.35 17.65", "H 0.10 -0.49 17.19", "H 0.18 0.94 18.24", "H -1.74 0.08 19.59", "H -1.85 -1.35 18.56", "H 0.60 -0.59 20.26", "H 0.46 -2.04 19.27", "H -1.41 -1.31 21.60", "H -1.53 -2.78 20.63", "H 0.75 -3.49 21.42", "H 0.89 -2.01 22.38", "H -1.17 -2.68 23.68", "H -1.28 -4.17 22.74", "H 1.10 -3.40 24.54", "H 0.97 -4.89 23.59", "H -0.97 -4.04 25.83", "H -1.11 -5.52 24.86", "H 1.15 -6.28 25.72", "H 1.24 -4.83 26.74", "H 2.13 2.54 14.56", "H 5.76 2.99 14.55"]}, "run_times": ["rev-vdW-DF2 relaxation of a molecule in VASP, with the learned potential PET-MAD-S choosing the steps, 2 runs (39 atoms): 361 to 436 s each on 32 vCPUs (AMD EPYC).", "single points of a molecule in VASP, in rev-vdW-DF2, optB88-vdW, BEEF-vdW (39 atoms): 687 s on 32 vCPUs (AMD EPYC).", "single points of a molecule in VASP, in r²SCAN+rVV10 (39 atoms): 349 s on 32 vCPUs (AMD EPYC).", "search over packings with the learned potential PET-MAD-S and D3, 12 runs (66 to 150 atoms): 414 to 1,520 s each on 32 vCPUs (AMD EPYC, Intel Xeon).", "rev-vdW-DF2 relaxation in VASP, with the learned potential PET-MAD-S choosing the steps, 12 runs (72 to 150 atoms): 506 to 10,429 s each on 32 vCPUs (AMD EPYC, Intel Xeon).", "rev-vdW-DF2 relaxation in VASP, with the learned potential PET-MAD-S choosing the steps, 4 runs (48 atoms): 742 to 1,153 s each on 16 vCPUs (AMD EPYC, Intel Xeon).", "single points in VASP, in rev-vdW-DF2, optB88-vdW, BEEF-vdW, 4 runs (72 to 150 atoms): 1,079 to 2,425 s each on 32 vCPUs (AMD EPYC, Intel Xeon).", "single points in VASP, in r²SCAN+rVV10, 5 runs (48 to 150 atoms): 900 to 4,476 s each on 32 vCPUs (AMD EPYC).", "single points in VASP, in rev-vdW-DF2, with spin, 3 runs (87 to 150 atoms): 709 to 1,529 s each on 32 vCPUs (AMD EPYC, Intel Xeon).", "single points in VASP, in rev-vdW-DF2, optB88-vdW, BEEF-vdW (48 atoms): 1,268 s on 16 vCPUs (Intel Xeon).", "search over packings with the learned potential PET-MAD-S and D3, 6 runs (57 to 87 atoms): 161 to 363 s each on 16 vCPUs (AMD EPYC, Intel Xeon)."]}